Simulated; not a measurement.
{"material": "a (001) superlattice of perovskite SrTiO₃ and SrHfO₃, with 2 and 2 planes of cations in turn, stress-free", "wanted": "its energy against competing phases", "series": ["a (001) superlattice of perovskite SrTiO₃ and another oxide, with 2 and 2 planes of cations in turn, stress-free: that oxide changes", "a (001) superlattice of perovskite SrTiO₃ and SrHfO₃, stress-free: the number of planes of each changes", "a (hkl) superlattice of perovskite SrTiO₃ and SrHfO₃, with 2 and 2 planes of cations in turn, stress-free: the layers' plane changes"], "method": "Plane-wave PAW DFT in VASP 6.6.1 (a patched build, r10), at 0 K and without spin, in a neutral periodic cell, Sr₁₆Ti₈Hf₈O₄₈. It has a cutoff of 600 eV, mostly the GW potentials, a correction for Pulay stress, and 4 k-points, moved a quarter of a step off Γ. The learned potential PET-MAD searched for distortions from 34 shaken starts, and PBEsol relaxed its lowest 3 minima and went on from the lowest. Each functional relaxed the atoms and the lattice itself, and went on downhill wherever a vibration at Γ was unstable, alone or with a strain, whose stiffness was taken from the learned potential. So only distortions with this cell's period were tried. Each other phase has its own search and relaxations, in a cell and on a k-mesh of its own. HSE06's energies are for the r²SCAN+rVV10 structures, as PBEsol's on a fine k-mesh plus the hybrid's change from it on a coarse one.", "definitions": "A formula unit is that of the undoped host, SrTiO₃, with its share of any added or missing atoms. Energies have no zero-point or thermal part, and no surfaces. A cell's framework is the bonds of the cations on Ti's sites, up to 1.3 times each one's mean length. The cell counts as its phase while it keeps most of the ideal framework's bonds, gains few others, and keeps roughly its shape, so it may be tilted, distorted, or rebuilt around a dopant. Coordinations are Hoppe's effective ones. Other compounds of these elements, which weren't tried, may lie lower.", "known_errors": ["These energies have no check against measurements for such oxides.", "No superlattice has a check against measurements.", "In four cases, finer k-meshes moved these energies by up to 1.5 meV per formula unit (6% of that difference), and HSE06's by up to 4 meV (1% of that one).", "The learned potential slightly favours polar forms. Of the first 135 cells that were searched again from another seed, two ended lower, by 1 and 4 meV per formula unit. "], "a_formula_unit_could_split_into": {"perovskite SrTiO₃": 0.5, "perovskite SrHfO₃": 0.5}, "its energy over the compounds into which it could split, in meV per formula unit": {"r²SCAN+rVV10": 53.0, "PBEsol": 49.9, "LDA": 61.1, "HSE06": 53.3, "methods_agree_on_the_sign": "yes"}, "each_phase_in_r²SCAN+rVV10": {"perovskite": {"space_group": "Pmc2_1", "a_b_c_A": [4.005, 4.005, 3.977], "volume_per_formula_unit_A3": 63.8, "mean_bond_A_and_coordination": {"Sr": [2.71, 9.6], "Ti": [1.937, 5.3], "Hf": [2.065, 6.0]}, "framework's_bonds": {"ideal": 96, "lost": 0, "new": 0}, "largest_shift_from_an_ideal_site_A": 0.52, "HSE06_gap_eV": 4.2}, "perovskite SrTiO₃": {"space_group": "Cc", "a_b_c_A": [3.899, 3.899, 3.894], "volume_per_formula_unit_A3": 59.2, "mean_bond_A_and_coordination": {"Sr": [2.743, 11.7], "Ti": [1.949, 5.9]}, "framework's_bonds": {"ideal": 24, "lost": 0, "new": 0}, "largest_shift_from_an_ideal_site_A": 0.13, "HSE06_gap_eV": 3.49}, "perovskite SrHfO₃": {"space_group": "Pnma", "a_b_c_A": [4.078, 4.078, 4.071], "volume_per_formula_unit_A3": 67.69, "mean_bond_A_and_coordination": {"Sr": [2.687, 8.2], "Hf": [2.078, 6.0]}, "framework's_bonds": {"ideal": 24, "lost": 0, "new": 0}, "largest_shift_from_an_ideal_site_A": 0.41, "HSE06_gap_eV": 5.86}}, "run_times": ["a search with the learned potential PET-MAD, 3 runs (20 to 80 atoms): 61 to 831 s each on 16 vCPUs (AMD EPYC).", "PBEsol relaxation in VASP, 6 runs (80 atoms): 1,142 to 4,233 s each on 32 vCPUs (AMD EPYC, Intel Xeon).", "PBEsol forces on displaced atoms in VASP, 9 runs (80 atoms): 2,170 to 6,248 s each on 32 vCPUs (AMD EPYC, Intel Xeon).", "r²SCAN+rVV10 relaxation in VASP (80 atoms): 2,495 s on 32 vCPUs (AMD EPYC).", "PBEsol permittivity and Born charges by perturbation theory in VASP, 2 runs (80 atoms): 9,833 to 14,222 s each on 32 vCPUs (AMD EPYC).", "r²SCAN+rVV10 forces on displaced atoms in VASP, 11 runs (80 atoms): 1,225 to 2,678 s each on 32 vCPUs (AMD EPYC, Intel Xeon).", "r²SCAN+rVV10 relaxation under constant forces in VASP (80 atoms): 3,827 s on 32 vCPUs (AMD EPYC).", "r²SCAN+rVV10 levels on a fine mesh in VASP (80 atoms): 3,689 s on 32 vCPUs (Intel Xeon).", "PBEsol relaxation under constant forces in VASP (80 atoms): 1,264 s on 32 vCPUs (Intel Xeon).", "PBEsol levels on a fine mesh in VASP, 2 runs (80 atoms): 2,128 to 2,643 s each on 32 vCPUs (AMD EPYC, Intel Xeon).", "LDA relaxation in VASP, 2 runs (80 atoms): 849 to 1,607 s each on 32 vCPUs (AMD EPYC, Intel Xeon).", "LDA forces on displaced atoms in VASP, 4 runs (80 atoms): 855 to 2,738 s each on 32 vCPUs (AMD EPYC, Intel Xeon).", "LDA permittivity and Born charges by perturbation theory in VASP (80 atoms): 10,494 s on 32 vCPUs (Intel Xeon).", "LDA relaxation under constant forces in VASP (80 atoms): 1,144 s on 32 vCPUs (AMD EPYC).", "LDA levels on a fine mesh in VASP (80 atoms): 2,344 s on 32 vCPUs (Intel Xeon).", "HSE06 single point in VASP, 3 runs (20 to 80 atoms): 371 to 7,950 s each on 32 vCPUs (AMD EPYC, Intel Xeon).", "dielectric-dependent hybrid single point in VASP (80 atoms): 8,303 s on 32 vCPUs (AMD EPYC).", "PBEsol relaxation in VASP, 4 runs (20 atoms): 121 to 316 s each on 16 vCPUs (AMD EPYC, Intel Xeon).", "PBEsol forces on displaced atoms in VASP, 4 runs (20 atoms): 451 to 1,289 s each on 16 vCPUs (AMD EPYC, Intel Xeon).", "r²SCAN+rVV10 relaxation in VASP, 3 runs (20 atoms): 293 to 1,237 s each on 16 vCPUs (AMD EPYC).", "PBEsol permittivity and Born charges by perturbation theory in VASP, 2 runs (20 atoms): 544 to 1,308 s each on 16 vCPUs (AMD EPYC).", "r²SCAN+rVV10 forces on displaced atoms in VASP, 5 runs (20 atoms): 593 to 840 s each on 16 vCPUs (AMD EPYC).", "LDA relaxation in VASP, 2 runs (20 atoms): 301 to 856 s each on 16 vCPUs (AMD EPYC).", "LDA forces on displaced atoms in VASP, 5 runs (20 atoms): 120 to 584 s each on 16 vCPUs (AMD EPYC).", "PBEsol levels on a fine mesh in VASP, 2 runs (20 atoms): 176 to 229 s each on 16 vCPUs (AMD EPYC)."]}